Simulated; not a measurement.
{"formula": "EuB12H12", "space_group": "P31c", "property": "magnetic ground state among collinear orders", "method": {"name": "r²SCAN", "program": "dft", "known_error": "On compounds whose moments are Eu's in our tests, it told rightly whether a magnet has a net moment or is an antiferromagnet in 40 of 65, gave a net moment to 25 of the 51 antiferromagnets, and gave moments to all 6 that have no magnetic order. Its competing phases and elements may have used any of our builds. Put on one zero, their energies agreed within 0.13 meV per atom in nine of ten, but about one magnetic run in fifty ended in another state."}, "notes": ["The moments are spins alone, and a site's is that within a sphere whose radius is about 0.4 of its atom's shortest bond.", "r²SCAN can make the volume of a compound of divalent Eu 5% too small.", "r²SCAN puts europium's filled 4f states too high, so the real gap may be much wider than r²SCAN's."], "caution": "Some of these results are doubtful; see the notes after them.", "structure": {"cell": {"a": 6.984, "c": 11.364}, "sites": [["Eu", "2b", "1/3", "2/3", -0.0022], ["B", "6c", 0.07, 0.4718, 0.3413], ["B", "6c", 0.1364, 0.7345, 0.3978], ["B", "6c", 0.1706, 0.5447, 0.4868], ["B", "6c", 0.2126, 0.7097, 0.2519], ["H", "6c", -0.0016, 0.7826, 0.4196], ["H", "6c", 0.0585, 0.4575, 0.5715], ["H", "6c", 0.1163, 0.4503, 0.8177], ["H", "6c", 0.1265, 0.7415, 0.1686]], "relaxed_in": "r²SCAN", "starting_structure": "a guess, made by putting other elements into another crystal's structure, and relaxing or resizing it with learned potentials"}, "values": {"magnetic_order": "ferromagnetic", "kind_of_order_is_decided_in_this_method": false, "net_moment_μB_per_formula_unit": 7.0, "magnetisation_T": 0.34, "site_moments_μB": {"Eu": 6.79}, "list_of_orders": [{"order": "parallel spins", "energy_meV_per_magnetic_atom": 0}, {"order": "spins opposed in half of the Eu–Eu pairs at 6.97 Å and none at 6.98 Å", "energy_meV_per_magnetic_atom": 0.1}, {"order": "spins opposed in 1/3 of the Eu–Eu pairs at 6.97 Å and 2/3 at 6.98 Å", "energy_meV_per_magnetic_atom": 0.2}, {"order": "spins opposed in all of the Eu–Eu pairs at 6.97 Å and none at 6.98 Å", "energy_meV_per_magnetic_atom": 0.2}]}, "ground_state": {"method": "r²SCAN", "program": "dft", "energy_above_hull_meV_per_atom": 0}, "notes_on_the_results": {"notes": ["By their coarse meshes of k-points, the list's energies can be several meV off.", "The lowest orders that were compared lie within 1 meV per magnetic atom of each other, so in this method the crystal would order only below about 10 K, if at all, unless other pairs of spins couple more strongly.", "The magnetic order is undecided, since the lowest states are too close to rank with confidence. One of them has opposed spins and no net moment, and the values are for another.", "This is the lowest state found from six collinear starts. The list's distances and energies, per Eu, are from rougher runs with fewer k-points, on the structure relaxed from parallel spins. The gap depends on the order: in r²SCAN and on the same k-points, another state, with opposed spins and no net moment, has a gap that is 0.07 eV wider. The list leaves out further states, from +0.2 up."]}}